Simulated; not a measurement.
{"formula": "Zr3VSe6", "space_group": "R-3", "property": "altermagnetism and spin splitting", "method": {"name": "r²SCAN", "program": "dft", "known_error": "Its classing of a given order agreed with a second analysis for all 137 antiferromagnets in our tests, so it is as sure as the calculated order and structure."}, "notes": ["The remaining notes are on the crystal's structure and ground state.", "Without a U, r²SCAN can turn an insulating sulfide or selenide with moments into a metal, as r²SCAN did GaV₄S₈ in our tests, though most such metals had no gap in HSE06 either.", "r²SCAN can give a metal moments that are too large, or that the real one lacks, and can choose the wrong order."], "structure": {"cell": {"a": 6.476, "c": 18.942}, "sites": [["Zr", "3a", 0, 0, 0], ["Zr", "6c", 0, 0, 0.3304], ["V", "3b", 0, 0, 0.5], ["Se", "18f", 0.0017, 0.3382, 0.2465]], "relaxed_in": "r²SCAN", "starting_structure": "a guess, made by putting other elements into another crystal's structure, and relaxing or resizing it with learned potentials"}, "values": {"is_altermagnet": false, "largest_spin_moment_within_a_sphere_μB": 2.25}, "ground_state": {"method": "r²SCAN", "program": "dft", "energy_above_hull_meV_per_atom": 0, "magnetic_order": "antiferromagnetic"}, "notes_on_the_results": {"notes": ["In the calculated order, spins are parallel out to 6.48 Å, and opposed in all of the V–V pairs at 7.34 Å and in all at 9.79 Å. The real crystal's pattern can be another.", "It isn't an altermagnet, since a translation takes one spin's atoms to the other's, which makes the two spins' bands the same at every k-point. None of the orders that were searched is one."]}}